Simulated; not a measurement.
{"series": "Adsorption of HF on fluorinated SiO₂, beyond DFT", "what_changes": "its form and face", "about": "These values are gathered from the members' own records, and the series may have further members that aren't given here. A pair of members is compared in the methods that have both. The methods disagree on it if two put it in opposite orders, each by more than any stated margin, and it's otherwise too close to tell if one is within that margin. Signs are counted likewise. A percentage is null where the mean size is within the margin. Agreement between methods doesn't show that they're right.", "quantities": [{"quantity": "adsorption energy, in eV", "methods_and_checks": ["Plane-wave PAW DFT, with one adsorbate in a periodic slab's cell. A learned potential proposed the poses, r²SCAN+rVV10 relaxed the best, and the other functionals took its lowest structure, which they relaxed again on metals and left as it was elsewhere, so another form may be lower in them. Each value is for the lowest structure found in which the adsorbate stays whole, counted from the clean slab and the free adsorbate, and is negative for binding. A member that reacted in every start, or in effect in its lowest structure, is missing. Reactions weren't searched for and no barrier was calculated, so a member with no remark on a lower product may be only metastable too. Members can also differ in their cell, as each one's coverage shows, and unlike surfaces in their slab's thickness and in how fully they're ended. The methods beyond DFT are single points on r²SCAN+rVV10's structures. The RPA takes the whole slab and PBEsol's orbitals, and rSE adds renormalised single excitations. A CCSD(T)-corrected value is RPA+rSE's on the slab, or failing that r²SCAN+rVV10's, plus CCSD(T)'s difference from it on a capped cluster."], "members": [{"member": "α-quartz SiO₂(0001) with 9.7 F per nm²", "note": "0.7 per nm²; hydrogen-bonded; in r²SCAN+rVV10 its class is unchecked against measurements; in CCSD(T) its class is unchecked against measurements", "CCSD(T)-corrected": -0.24, "RPA+rSE": -0.26, "RPA": -0.19, "r²SCAN+rVV10": -0.31, "rev-vdW-DF2": -0.22, "RPBE-D3": -0.18, "HSE06-D3": -0.23, "ωB97M-V": -0.27}, {"member": "α-cristobalite SiO₂(101) with 4.9 F per nm²", "note": "0.6 per nm²; hydrogen-bonded; in r²SCAN+rVV10 its class is unchecked against measurements; in CCSD(T) its class is unchecked against measurements", "CCSD(T)-corrected": -0.18, "RPA+rSE": -0.23, "RPA": -0.13, "r²SCAN+rVV10": -0.27, "rev-vdW-DF2": -0.19, "RPBE-D3": -0.16, "HSE06-D3": -0.17, "ωB97M-V": -0.22}, {"member": "amorphous SiO₂ with 4.1 F per nm²", "note": "0.7 per nm²; hydrogen-bonded, reaching below the outermost atoms; counted from a metastable form of the clean slab; in r²SCAN+rVV10 its class is unchecked against measurements; in CCSD(T) its class is unchecked against measurements", "CCSD(T)-corrected": -0.29, "RPA+rSE": -0.34, "RPA": -0.23, "r²SCAN+rVV10": -0.41, "rev-vdW-DF2": -0.33, "RPBE-D3": -0.26, "HSE06-D3": -0.31, "ωB97M-V": -0.36}], "agreement": {"margin": 0.05, "all methods": {"on_each_member's_sign": {"agree": 3, "disagree": 0}, "on_each_pair's_order": {"agree": 1, "disagree": 0, "too_close_to_tell": 2}}, "RPA+rSE against CCSD(T)-corrected": {"on_each_member's_sign": {"agree": 3, "disagree": 0}, "on_each_pair's_order": {"agree": 1, "disagree": 0, "too_close_to_tell": 2}, "mean_difference": -0.04, "mean_absolute_difference_as_percent_of_the_mean_size": 16.9, "mean_absolute_difference_in_changes_between_members_as_percent_of_their_mean_size": 27.3}, "RPA against CCSD(T)-corrected": {"on_each_member's_sign": {"agree": 3, "disagree": 0}, "on_each_pair's_order": {"agree": 2, "disagree": 0, "too_close_to_tell": 1}, "mean_difference": 0.0533, "mean_absolute_difference_as_percent_of_the_mean_size": 22.5, "mean_absolute_difference_in_changes_between_members_as_percent_of_their_mean_size": 9.1}, "r²SCAN+rVV10 against CCSD(T)-corrected": {"on_each_member's_sign": {"agree": 3, "disagree": 0}, "on_each_pair's_order": {"agree": 1, "disagree": 0, "too_close_to_tell": 2}, "mean_difference": -0.0933, "mean_absolute_difference_as_percent_of_the_mean_size": 39.4, "mean_absolute_difference_in_changes_between_members_as_percent_of_their_mean_size": 45.5}, "rev-vdW-DF2 against CCSD(T)-corrected": {"on_each_member's_sign": {"agree": 3, "disagree": 0}, "on_each_pair's_order": {"agree": 1, "disagree": 0, "too_close_to_tell": 2}, "mean_difference": -0.01, "mean_absolute_difference_as_percent_of_the_mean_size": 9.9, "mean_absolute_difference_in_changes_between_members_as_percent_of_their_mean_size": 54.5}, "RPBE-D3 against CCSD(T)-corrected": {"on_each_member's_sign": {"agree": 3, "disagree": 0}, "on_each_pair's_order": {"agree": 1, "disagree": 0, "too_close_to_tell": 2}, "mean_difference": 0.0367, "mean_absolute_difference_as_percent_of_the_mean_size": 15.5, "mean_absolute_difference_in_changes_between_members_as_percent_of_their_mean_size": 36.4}, "HSE06-D3 against CCSD(T)-corrected": {"on_each_member's_sign": {"agree": 3, "disagree": 0}, "on_each_pair's_order": {"agree": 2, "disagree": 0, "too_close_to_tell": 1}, "mean_difference": 0.0, "mean_absolute_difference_as_percent_of_the_mean_size": 5.6, "mean_absolute_difference_in_changes_between_members_as_percent_of_their_mean_size": 27.3}, "ωB97M-V against CCSD(T)-corrected": {"on_each_member's_sign": {"agree": 3, "disagree": 0}, "on_each_pair's_order": {"agree": 1, "disagree": 0, "too_close_to_tell": 2}, "mean_difference": -0.0467, "mean_absolute_difference_as_percent_of_the_mean_size": 19.7, "mean_absolute_difference_in_changes_between_members_as_percent_of_their_mean_size": 36.4}}}]}